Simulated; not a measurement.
{"formula": "Fr2AgSbCl6", "space_group": "Fm-3m", "property": "orbital make-up of the electronic states", "method": {"name": "r²SCAN+rVV10, with Löwdin's projections of the states", "program": "our DFT code", "known_error": "In our tests on 61 crystals, our DFT code and VASP agreed within 0.05 eV on a centre and 1 point on a share nine times in ten, but another choice of orbitals often changes a share by 10 to 60% of itself, and typically moves a centre by 0.1 eV, or by 0.3 for an early metal's d and 0.7 for a metal's p."}, "notes": ["Our DFT code projects the states on free atoms' orbitals, made orthogonal by Löwdin's method, and our own script averages over energy, so counts and shares are approximate.", "A shell's centre is the mean energy of the middle 80% of its filled states, over all its element's atoms, and its marks are the means around their 10% and 90% points. Its count includes its share of the bonds, so a formally empty shell has one too.", "Energies are from the valence-band top, and states are counted down to −12 eV, or −17 for Sb 5s, Sb 5p and Cl 3p. A shell may have gaps between its marks, so its centre is a mean and needn't be a level. Weight in a distant band can pull a mark far out, and the centre too.", "The shares of the highest filled and the lowest empty state are means over any states that are degenerate with them. Those within 0.3 eV can differ, since a flatter band nearby can outweigh that state.", "The rest of the states lies in shells that aren't named, such as most elements' outer s, or in no orbital, as between the atoms. At the lowest empty state it is so large that the named shells are a poor description. Most metals' empty p shells aren't projected on, so their neighbours' counts and shares take in part of that weight.", "These states are calculated without spin–orbit coupling, which would split Sb 5p.", "The remaining notes are on the crystal's structure and ground state.", "Nearly all the compounds of Fr from which the hull is built are copies of like elements' compounds, so a missing competing phase is likelier than usual.", "r²SCAN+rVV10 puts Cu's and Ag's filled d levels too high, so such a compound's gap is typically 1 to 2 eV too narrow, and can close."], "values": {"filled_shells": {"Ag 4d": {"electrons_per_atom": 9.9, "centre_eV": -2.86, "lower_mark_eV": -4.4, "upper_mark_eV": -1.6}, "Sb 5s": {"electrons_per_atom": 1.9, "centre_eV": -8.05, "lower_mark_eV": -12.9, "upper_mark_eV": -1.1}, "Sb 5p": {"electrons_per_atom": 2.0, "centre_eV": null, "lower_mark_eV": null, "upper_mark_eV": -2.6}, "Cl 3p": {"electrons_per_atom": 5.6, "centre_eV": -3.27, "lower_mark_eV": -5.4, "upper_mark_eV": -2.1}}, "shares_within_0.3_eV_of_the_valence_band_top_percent": {"Cl 3p": 58, "Ag 4d": 23, "Sb 5s": 16, "Sb 5p": 1, "the rest": 2}, "shares_within_0.3_eV_of_the_conduction_band_bottom_percent": {"Sb 5p": 52, "Cl 3p": 10, "the rest": 38}, "shares_of_the_highest_filled_state_percent": {"Cl 3p": 58, "Ag 4d": 24, "Sb 5s": 15, "the rest": 2}, "shares_of_the_lowest_empty_state_percent": {"Sb 5p": 52, "Cl 3p": 6, "the rest": 42}}, "structure": {"cell": {"a": 10.664}, "sites": [["Fr", "8c", 0.25, 0.25, 0.25], ["Ag", "4a", 0, 0, 0], ["Sb", "4b", 0.5, 0.5, 0.5], ["Cl", "24e", 0.2516, 0, 0]], "relaxed_in": "r²SCAN+rVV10", "starting_structure": "a guess, made by putting other elements into another crystal's structure, with its cell estimated from like compounds, by learned potentials and a fit to DFT's volumes"}, "ground_state": {"method": "r²SCAN+rVV10", "program": "our DFT code", "energy_above_hull_meV_per_atom": 0, "magnetic_order": "none"}, "notes_on_the_results": {"notes": ["Part of Sb 5p lies far down, among the s bands, which pull its lower mark down to −15.6 eV, and can pull its centre too, which comes out at −6.38 eV, so neither is given as a value."]}, "run_times": {"this_property": ["Our DFT code, r²SCAN+rVV10 single point with density of states (10 atoms, 4×4×4 k-mesh, 9×9×9 k-mesh for the density of states): 8 s on 16 vCPUs (AMD EPYC)."]}}